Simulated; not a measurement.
{"material": "I4/mmm VNi₃(001) on Pbca HfO₂(001)", "family": "metals on semiconductors and insulators", "design": {"substrate": "HfO2 Pbca", "film": "VNi3", "fit": 1}, "method": "One abrupt interface between two stoichiometric slabs in vacuum, at 0 K, with the film strained to the substrate. Indices are on the axes of each space group's standard setting. Each crystal was relaxed beforehand in r²SCAN+rVV10 in VASP. The learned potential PET-MAD ranked its faces and endings, and with D3 chose the arrangement, and but for magnetic metals and some other magnets set the film's thinning and inner displacements and each slab's far face, which DFT holds as they are. r²SCAN+rVV10 in our DFT code (PAW, 480 eV, dipole correction) relaxed up to 6 Å on each side of the interface, and the same atoms of each slab alone, for up to three pairs of endings. The values are those of the pair with the highest work of separation less the cost of its two cuts, which is the potential's less what the bare slabs gain in DFT. Band edges are those of the unstrained bulk crystals in HSE06, plus any spin–orbit shift from r²SCAN in VASP, lined up by the atoms' potentials in each slab's middle, and followed to the interface along any field there.", "check_against_measurements": {"summary": "The barriers were compared with published measurements on 249 pairs, whatever face was measured and with a pair's two barriers related by its measured gap, and were 0.45 eV off for electrons and 0.53 for holes (root mean square), with the largest misses on wide gaps. Their differences between two substrates under one metal beat predicting none, though for electrons only narrowly without the gaps of over 5 eV, but those between two metals on one substrate didn't: they were 0.44 eV off against 0.38, though 70% of those measured at 0.2 eV or more had the right sign. The works were compared with those of 62 pairs, mostly from liquid drops on ceramics or glass and then raised by 28% (the median by which the solid metals' calculated surface energies exceed their liquids' measured surface tensions), and were 0.76 J/m² too high on average, most of all on nitrides, SiC and diamond, and their differences were worse than predicting none (1.04 against 0.54 J/m²). The dipole is unchecked. Where two metals' barriers were calculated to differ by 0.65 eV or more, the measured difference was typically a third of that, so a ranking of metals is the calculation's, and may not hold in real contacts. The 25 electron barriers that were calculated at 0.6 eV or less, with 1.5 eV or more for holes, were 0.5 eV too low on average. About a fifth of the library was added after this comparison: most of its magnets, ordered alloys and semimetals, every crystal of over 24 atoms, and those with Pr, Nd or a noble gas. Eleven electron barriers with those metals, seven of them Cr's, were then 0.77 eV off, or 0.43 without Cr on BN, which was 2.2 eV too low. Three more were stopped unfinished.", "properties": {"electron barrier": {"bar": "missed, with an error in a change of substrate of 0.63 eV, against a bar of 0.40 and 1.31 for predicting no change", "least_change_taken_as_resolved": "0.65 eV"}, "hole barrier": {"bar": "missed, with an error in a change of substrate of 0.80 eV, against a bar of 0.40 and 1.71 for predicting no change", "least_change_taken_as_resolved": "0.8 eV"}}, "failed": {"a barrier's change between two metals on one substrate": "an error of 0.44 eV, against a bar of 0.40 and 0.38 for predicting no change", "work of separation": "an error in a change of 1.04 J/m², against a bar of 0.45 and 0.54 for predicting no change"}}, "known_limit": "An outer plane is only partly filled on HfO₂(001) (which keeps O₂ of a plane of O₄). Such a face's bare levels may be far from a real surface's, and so may the line-up where the crystals hardly bond. Against measurements of liquid metals on crystals with a gap, this method's works of separation did worse than predicting no change. They are those of ideal, clean faces, and can be many times the measured ones, above all on diamond, SiC and nitrides.", "warnings": ["Nothing tests whether the two crystals would react, or whether this interface could be grown. Other faces, endings or oxygen contents can give very different values."], "substrate": {"formula": "HfO2", "space_group": "Pbca", "lattice_lengths_A": [5.037, 9.968, 5.214], "face": "(001)", "cells_in_the_ending": 1, "outer_planes_before_relaxing": "O₂, O₂ at 0.6 Å, Hf₂ at 1.1 Å, Hf₂ at 1.4 Å", "hse06_gap_eV": 6.01, "r2scan_rvv10_gap_without_spin_orbit_coupling_eV": 4.88, "spin_orbit_coupling_included": true, "bare_ionisation_energy_eV": 9.21, "bare_electron_affinity_eV": 3.2}, "film": {"formula": "VNi3", "space_group": "I4/mmm", "lattice_lengths_A": [3.484, 3.484, 7.109], "face": "(001)", "cells_in_the_ending": 1, "outer_planes_before_relaxing": "VNi, Ni₂ at 1.8 Å", "note": "The lattice lengths are the unstrained crystal's, and the bare levels the strained film's.", "bare_work_function_eV": 4.83}, "fit": "4 cells of VNi₃(001) on 1 of HfO₂(001), with [110] along [100], in 50.2 Å² and 148 atoms; the film is strained by +2.2% and +1.1% in the plane and −1.7% along its normal", "values": {"electron_barrier_eV": 1.77, "hole_barrier_eV": 4.24, "work_of_separation_J_per_m2": 3.07, "shortest_distance_across_A": 1.87, "interface_dipole_eV": -0.15}, "standard_errors": {}, "definitions": {"electron_barrier_eV": "The substrate's conduction edge less the Fermi level.", "hole_barrier_eV": "The Fermi level less the substrate's valence edge.", "work_of_separation_J_per_m2": "The energy to part the interface into two relaxed slabs, with the film still strained.", "shortest_distance_across_A": "The shortest distance between an atom of the substrate and one of the film.", "interface_dipole_eV": "How far joining raises the film's levels against the substrate's, from where a common vacuum level puts them."}, "search": ["the learned potential PET-MAD, with D3's dispersion, relaxed 32 placings of 2 pairs of endings, and has a work of separation of 3.00 J/m² for this one", "HfO₂ ends, before relaxing and in one cell of its face, in O₂, O₂ at 0.6 Å, Hf₂ at 1.1 Å, Hf₂ at 1.4 Å", "VNi₃ ends, before relaxing and in one cell of its face, in VNi, Ni₂ at 1.8 Å"], "other_endings": ["in the same DFT with VNi₃ ending in Ni₂, VNi at 1.8 Å, which ranks 1.17 J/m² behind: electron barrier 1.71 eV, hole barrier 4.30 eV, dipole −0.34 eV and work of separation 1.89 J/m² (its joined cell's furthest atom, of O, moved 0.28 Å)"], "bonding": "shortest distance across 1.87 Å (V–O, the film's atom first); contacts within 1.17 times their covalent radii and 0.7 Å of both atoms' shortest: V–O 8.0 per nm² at 1.87–1.89 Å, Ni–O 4.0 per nm² at 2.17–2.18 Å, Ni–Hf 8.0 per nm² at 2.62–2.73 Å", "structure": {"cell_A": [[5.037, 0.0, 0.0], [0.0, 9.968, 0.0], [0.0, 0.0, 44.8]], "symbols": "O O O O Hf Hf Hf Hf O O O O O O O O Hf Hf Hf Hf O O O O O O O O Hf Hf Hf Hf O O O O O O O O Hf Hf Hf Hf O O O O O O O O Hf Hf Hf Hf O O O O O O O O Hf Hf Hf Hf O O O O O O O O Hf Hf Hf Hf O O O O Ni Ni V Ni Ni Ni V Ni Ni Ni V Ni Ni Ni V Ni Ni Ni V Ni Ni Ni V Ni Ni Ni V Ni Ni Ni V Ni Ni Ni V Ni Ni Ni V Ni Ni Ni V Ni Ni Ni V Ni Ni Ni V Ni Ni Ni V Ni Ni Ni V Ni Ni Ni V Ni", "substrate_atoms": 84, "positions_from_the_learned_potential_A": [[2.62, 4.96, 6.71], [4.93, 9.94, 6.72], [2.21, 7.79, 6.98], [0.31, 2.81, 6.98], [3.79, 3.78, 7.74], [3.77, 8.76, 7.74], [1.55, 6.2, 7.92], [0.97, 1.21, 7.92], [2.9, 2.09, 8.32], [4.66, 7.07, 8.32], [2.6, 4.78, 9.22], [4.96, 9.77, 9.22], [0.09, 4.8, 9.04], [2.43, 9.78, 9.04], [0.43, 2.19, 9.68], [2.1, 7.17, 9.68], [3.87, 6.12, 10.19], [3.69, 1.14, 10.19], [1.3, 3.84, 10.57], [1.22, 8.82, 10.57], [4.45, 7.86, 11.07], [3.11, 2.87, 11.07], [0.05, 5.19, 11.62], [2.47, 0.21, 11.62], [2.57, 5.25, 11.79], [4.99, 0.27, 11.79], [1.86, 7.89, 12.37], [0.66, 2.9, 12.37], [3.81, 3.84, 12.83], [3.75, 8.82, 12.83], [1.23, 6.13, 13.2], [1.29, 1.15, 13.2], [3.18, 2.08, 13.66], [4.37, 7.07, 13.66], [2.51, 4.75, 14.26], [0.01, 9.73, 14.26], [5.02, 4.75, 14.38], [2.53, 9.73, 14.38], [0.66, 2.08, 14.98], [1.86, 7.07, 14.98], [3.75, 6.13, 15.44], [3.81, 1.15, 15.44], [1.29, 3.84, 15.81], [1.23, 8.82, 15.81], [4.37, 7.89, 16.27], [3.18, 2.9, 16.27], [0.01, 5.22, 16.86], [2.51, 0.23, 16.86], [2.53, 5.22, 16.99], [5.02, 0.23, 16.99], [1.86, 7.89, 17.58], [0.66, 2.9, 17.58], [3.81, 3.84, 18.05], [3.75, 8.82, 18.05], [1.23, 6.13, 18.41], [1.29, 1.15, 18.41], [3.18, 2.08, 18.87], [4.37, 7.07, 18.87], [2.5, 4.74, 19.5], [0.02, 9.73, 19.5], [5.02, 4.76, 19.64], [2.53, 9.75, 19.63], [0.64, 2.1, 20.21], [1.88, 7.09, 20.21], [3.74, 6.13, 20.65], [3.81, 1.15, 20.65], [1.28, 3.85, 21.02], [1.24, 8.84, 21.02], [4.44, 7.84, 21.54], [3.12, 2.85, 21.54], [5.04, 5.17, 22.16], [2.52, 0.19, 22.16], [2.52, 5.23, 22.17], [5.03, 0.24, 22.17], [1.89, 7.89, 22.86], [0.63, 2.9, 22.86], [3.77, 3.82, 23.24], [3.78, 8.8, 23.24], [1.22, 6.19, 23.62], [1.29, 1.21, 23.63], [3.29, 1.93, 24.04], [4.27, 6.91, 24.04], [2.29, 4.56, 24.54], [0.21, 9.55, 24.55], [2.52, 3.08, 38.09], [2.52, 5.57, 38.09], [3.77, 4.33, 36.48], [1.25, 4.33, 36.47], [2.51, 5.57, 34.71], [2.51, 3.08, 34.71], [1.25, 4.33, 32.98], [3.77, 4.33, 32.98], [2.51, 3.08, 31.24], [2.51, 5.57, 31.24], [3.77, 4.33, 29.53], [1.26, 4.33, 29.49], [2.58, 5.56, 27.76], [2.52, 3.1, 27.74], [1.23, 4.3, 26.06], [3.86, 4.38, 25.93], [2.52, 8.06, 38.09], [2.52, 0.59, 38.09], [3.77, 9.31, 36.48], [1.25, 9.31, 36.47], [2.51, 0.59, 34.71], [2.51, 8.06, 34.71], [1.25, 9.31, 32.98], [3.77, 9.31, 32.98], [2.51, 8.06, 31.24], [2.51, 0.59, 31.24], [3.77, 9.32, 29.53], [1.25, 9.31, 29.49], [2.5, 0.6, 27.77], [2.59, 8.07, 27.78], [1.27, 9.29, 26.06], [3.67, 9.36, 25.92], [5.03, 5.57, 38.09], [5.03, 8.06, 38.09], [1.26, 6.82, 36.48], [3.77, 6.82, 36.47], [5.03, 8.06, 34.71], [5.03, 5.57, 34.71], [3.77, 6.82, 32.98], [1.25, 6.82, 32.98], [5.03, 5.57, 31.24], [5.03, 8.06, 31.24], [1.28, 6.82, 29.48], [3.8, 6.82, 29.51], [5.03, 8.08, 27.74], [0.01, 5.58, 27.77], [3.96, 6.82, 25.88], [1.37, 6.84, 26.17], [5.03, 0.59, 38.09], [5.03, 3.08, 38.09], [1.26, 1.84, 36.48], [3.77, 1.83, 36.47], [5.03, 3.08, 34.71], [5.03, 0.59, 34.71], [3.77, 1.84, 32.98], [1.25, 1.84, 32.98], [5.03, 0.59, 31.24], [5.03, 3.08, 31.24], [1.22, 1.84, 29.48], [3.75, 1.84, 29.51], [4.95, 3.09, 27.78], [4.96, 0.57, 27.76], [3.6, 1.84, 25.88], [1.14, 1.85, 26.17]], "relaxed_positions_A": [[2.62, 4.96, 6.71], [4.93, 9.94, 6.72], [2.21, 7.79, 6.98], [0.31, 2.81, 6.98], [3.79, 3.78, 7.74], [3.77, 8.76, 7.74], [1.55, 6.2, 7.92], [0.97, 1.21, 7.92], [2.9, 2.09, 8.32], [4.66, 7.07, 8.32], [2.6, 4.78, 9.22], [4.96, 9.77, 9.22], [0.09, 4.8, 9.04], [2.43, 9.78, 9.04], [0.43, 2.19, 9.68], [2.1, 7.17, 9.68], [3.87, 6.12, 10.19], [3.69, 1.14, 10.19], [1.3, 3.84, 10.57], [1.22, 8.82, 10.57], [4.45, 7.86, 11.07], [3.11, 2.87, 11.07], [0.05, 5.19, 11.62], [2.47, 0.21, 11.62], [2.57, 5.25, 11.79], [4.99, 0.27, 11.79], [1.86, 7.89, 12.37], [0.66, 2.9, 12.37], [3.81, 3.84, 12.83], [3.75, 8.82, 12.83], [1.23, 6.13, 13.2], [1.29, 1.15, 13.2], [3.18, 2.08, 13.66], [4.37, 7.07, 13.66], [2.51, 4.75, 14.26], [0.01, 9.73, 14.26], [5.02, 4.75, 14.38], [2.53, 9.73, 14.38], [0.66, 2.08, 14.98], [1.86, 7.07, 14.98], [3.75, 6.13, 15.44], [3.81, 1.15, 15.44], [1.29, 3.84, 15.81], [1.23, 8.82, 15.81], [4.37, 7.89, 16.27], [3.18, 2.9, 16.27], [0.01, 5.22, 16.86], [2.51, 0.23, 16.86], [2.53, 5.22, 16.99], [5.02, 0.23, 16.99], [1.86, 7.89, 17.58], [0.66, 2.9, 17.58], [3.81, 3.84, 18.05], [3.75, 8.82, 18.05], [1.23, 6.13, 18.41], [1.29, 1.15, 18.41], [3.18, 2.08, 18.87], [4.37, 7.07, 18.87], [2.49, 4.74, 19.47], [0.02, 9.72, 19.47], [5.02, 4.76, 19.62], [2.54, 9.74, 19.62], [0.64, 2.09, 20.19], [1.87, 7.07, 20.19], [3.74, 6.12, 20.67], [3.82, 1.14, 20.67], [1.27, 3.84, 21.03], [1.24, 8.82, 21.03], [4.43, 7.84, 21.5], [3.12, 2.86, 21.5], [5.03, 5.18, 22.15], [2.52, 0.2, 22.15], [2.51, 5.22, 22.15], [5.04, 0.24, 22.15], [1.9, 7.87, 22.82], [0.62, 2.89, 22.82], [3.76, 3.82, 23.25], [3.8, 8.8, 23.25], [1.2, 6.2, 23.63], [1.32, 1.21, 23.63], [3.26, 1.96, 24.01], [4.29, 6.94, 24.01], [2.27, 4.56, 24.53], [0.25, 9.54, 24.53], [2.52, 3.09, 38.09], [2.52, 5.58, 38.09], [3.78, 4.34, 36.48], [1.26, 4.33, 36.47], [2.52, 5.58, 34.71], [2.52, 3.09, 34.71], [1.26, 4.34, 32.98], [3.78, 4.34, 32.98], [2.52, 3.09, 31.24], [2.52, 5.58, 31.24], [3.78, 4.34, 29.52], [1.27, 4.33, 29.48], [2.59, 5.56, 27.76], [2.53, 3.1, 27.74], [1.22, 4.3, 26.05], [3.93, 4.37, 25.92], [2.52, 8.07, 38.09], [2.52, 0.6, 38.09], [3.78, 9.32, 36.48], [1.26, 9.32, 36.47], [2.52, 0.6, 34.71], [2.52, 8.07, 34.71], [1.26, 9.32, 32.98], [3.78, 9.32, 32.98], [2.52, 8.07, 31.24], [2.52, 0.6, 31.24], [3.77, 9.32, 29.52], [1.25, 9.31, 29.48], [2.48, 0.6, 27.78], [2.58, 8.07, 27.78], [1.29, 9.29, 26.05], [3.62, 9.35, 25.92], [5.04, 5.58, 38.09], [5.04, 8.07, 38.09], [1.26, 6.83, 36.48], [3.78, 6.83, 36.47], [5.03, 8.07, 34.71], [5.04, 5.58, 34.71], [3.78, 6.83, 32.98], [1.26, 6.83, 32.98], [5.03, 5.58, 31.24], [5.03, 8.07, 31.24], [1.28, 6.83, 29.48], [3.8, 6.82, 29.51], [5.02, 8.08, 27.74], [0.03, 5.58, 27.78], [3.99, 6.82, 25.87], [1.36, 6.84, 26.16], [5.04, 0.6, 38.09], [5.04, 3.09, 38.09], [1.26, 1.84, 36.48], [3.78, 1.84, 36.47], [5.03, 3.09, 34.71], [5.04, 0.6, 34.71], [3.78, 1.84, 32.98], [1.26, 1.84, 32.98], [5.03, 0.6, 31.24], [5.03, 3.09, 31.24], [1.23, 1.84, 29.48], [3.75, 1.84, 29.51], [4.97, 3.09, 27.78], [4.96, 0.58, 27.76], [3.57, 1.84, 25.87], [1.15, 1.86, 26.16]], "largest_force_eV_per_A": 0.02}, "run_times": ["structure search with the learned potential PET-MAD and D3 (148 atoms): 335 s on 16 vCPUs (AMD EPYC).", "r²SCAN+rVV10 potentials and edges of a bulk crystal in our DFT code (24 atoms): 12 s on 16 vCPUs (Intel Xeon).", "HSE06 band edges of a bulk crystal in our DFT code (24 atoms): 25 s on 60 vCPUs (AMD EPYC).", "r²SCAN+rVV10 relaxation of a slab in our DFT code, 5 runs (64 to 148 atoms): 63 to 1,979 s each on 16 vCPUs (AMD EPYC, Intel Xeon).", "r²SCAN+rVV10 single point of a slab in our DFT code, 5 runs (64 to 148 atoms): 92 to 1,190 s each on 16 vCPUs (AMD EPYC, Intel Xeon)."]}